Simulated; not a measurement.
{"material": "Fm-3m Co₂MnAl(110) on F-43m AlP(110)", "family": "metals on semiconductors and insulators", "design": {"substrate": "AlP", "film": "Co2MnAl", "fit": 1}, "method": "One abrupt interface between two stoichiometric slabs in vacuum, at 0 K, with the film strained to the substrate. Indices are on the axes of each space group's standard setting. Each crystal was relaxed beforehand in r²SCAN+rVV10 in VASP. The learned potential PET-MAD ranked its faces and endings, and with D3 chose the arrangement, and but for magnetic metals and some other magnets set the film's thinning and inner displacements and each slab's far face, which DFT holds as they are. r²SCAN+rVV10 in our DFT code (PAW, 480 eV, dipole correction) relaxed up to 6 Å on each side of the interface, and the same atoms of each slab alone, for up to three pairs of endings. The values are those of the pair with the highest work of separation less the cost of its two cuts, which is the potential's less what the bare slabs gain in DFT. Band edges are those of the unstrained bulk crystals in HSE06, plus any spin–orbit shift from r²SCAN in VASP, lined up by the atoms' potentials in each slab's middle, and followed to the interface along any field there.", "check_against_measurements": {"summary": "The barriers were compared with published measurements on 249 pairs, whatever face was measured and with a pair's two barriers related by its measured gap, and were 0.45 eV off for electrons and 0.53 for holes (root mean square), with the largest misses on wide gaps. Their differences between two substrates under one metal beat predicting none, though for electrons only narrowly without the gaps of over 5 eV, but those between two metals on one substrate didn't: they were 0.44 eV off against 0.38, though 70% of those measured at 0.2 eV or more had the right sign. The works were compared with those of 62 pairs, mostly from liquid drops on ceramics or glass and then raised by 28% (the median by which the solid metals' calculated surface energies exceed their liquids' measured surface tensions), and were 0.76 J/m² too high on average, most of all on nitrides, SiC and diamond, and their differences were worse than predicting none (1.04 against 0.54 J/m²). The dipole is unchecked. Where two metals' barriers were calculated to differ by 0.65 eV or more, the measured difference was typically a third of that, so a ranking of metals is the calculation's, and may not hold in real contacts. The 25 electron barriers that were calculated at 0.6 eV or less, with 1.5 eV or more for holes, were 0.5 eV too low on average. About a fifth of the library was added after this comparison: most of its magnets, ordered alloys and semimetals, every crystal of over 24 atoms, and those with Pr, Nd or a noble gas. Eleven electron barriers with those metals, seven of them Cr's, were then 0.77 eV off, or 0.43 without Cr on BN, which was 2.2 eV too low. Three more were stopped unfinished.", "properties": {"electron barrier": {"bar": "missed, with an error in a change of substrate of 0.63 eV, against a bar of 0.40 and 1.31 for predicting no change", "least_change_taken_as_resolved": "0.65 eV"}, "hole barrier": {"bar": "missed, with an error in a change of substrate of 0.80 eV, against a bar of 0.40 and 1.71 for predicting no change", "least_change_taken_as_resolved": "0.8 eV"}}, "failed": {"a barrier's change between two metals on one substrate": "an error of 0.44 eV, against a bar of 0.40 and 0.38 for predicting no change", "work of separation": "an error in a change of 1.04 J/m², against a bar of 0.45 and 0.54 for predicting no change"}}, "known_limit": "Against measurements of liquid metals on crystals with a gap, this method's works of separation did worse than predicting no change. They are those of ideal, clean faces, and can be many times the measured ones, above all on diamond, SiC and nitrides. Our DFT code often warns that a k-mesh, which is shifted off Γ, lacks the crystal's symmetry. For 107 bulk crystals with that warning, the HSE06 gaps were within 0.1 eV of VASP's. Its effect on the slabs is untested.", "warnings": ["r²SCAN often makes a magnetic metal's moments too large, as it may Co₂MnAl's.", "Nothing tests how far the two crystals would react in time, or whether this interface could be grown. Other faces, endings or oxygen contents can give very different values."], "substrate": {"formula": "AlP", "space_group": "F-43m", "lattice_lengths_A": [5.464, 5.464, 5.464], "face": "(110)", "cells_in_the_ending": 1, "outer_planes_before_relaxing": "AlP, AlP at 1.9 Å", "on_the_relaxed_bare_face": "each element's outermost atom lies at a depth of 0.0 Å for P and 0.6 Å for Al", "hse06_gap_eV": 2.27, "r2scan_rvv10_gap_without_spin_orbit_coupling_eV": 1.86, "spin_orbit_coupling_included": false, "bare_ionisation_energy_eV": 6.28, "bare_electron_affinity_eV": 4.02}, "film": {"formula": "Co2MnAl", "space_group": "Fm-3m", "lattice_lengths_A": [5.646, 5.646, 5.646], "face": "(110)", "cells_in_the_ending": 1, "outer_planes_before_relaxing": "Co₂MnAl, Co₂MnAl at 2.0 Å", "on_the_relaxed_bare_face": "each element's outermost atom lies at a depth of 0.0 Å for Co, 0.1 Å for Al and 0.1 Å for Mn", "note": "The lattice lengths are the unstrained crystal's, and the bare levels the strained film's.", "bare_work_function_eV": 4.99}, "fit": "1 cell of Co₂MnAl(110) on 1 of AlP(110), with [1-10] along [1-10], in 21.1 Å² and 44 atoms; the film is strained by −3.2% and −3.2% in the plane and +3.5% along its normal", "values": {"electron_barrier_eV": 0.65, "hole_barrier_eV": 1.62, "work_of_separation_J_per_m2": 2.66, "shortest_distance_across_A": 2.27, "interface_dipole_eV": 0.32}, "standard_errors": {}, "definitions": {"electron_barrier_eV": "The substrate's conduction edge less the Fermi level.", "hole_barrier_eV": "The Fermi level less the substrate's valence edge.", "work_of_separation_J_per_m2": "The energy to part the interface into two relaxed slabs, with the film still strained.", "shortest_distance_across_A": "The shortest distance between an atom of the substrate and one of the film.", "interface_dipole_eV": "How far joining raises the film's levels against the substrate's, from where a common vacuum level puts them."}, "search": ["the learned potential PET-MAD, with D3's dispersion, relaxed 32 placings, and has a work of separation of 2.37 J/m² for this one", "AlP ends, before relaxing and in one cell of its face, in AlP, AlP at 1.9 Å", "Co₂MnAl ends, before relaxing and in one cell of its face, in Co₂MnAl, Co₂MnAl at 2.0 Å", "the potential has no spin, and was given Ni in place of Co and Cr in place of Mn", "in the search, magnetic Co₂MnAl kept its bulk's structure throughout"], "other_endings": [], "bonding": "shortest distance across 2.27 Å (Co–Al, the film's atom first); contacts within 1.17 times their covalent radii and 0.7 Å of both atoms' shortest: Co–Al 9.5 per nm² at 2.27–2.54 Å, Mn–P 4.7 per nm² at 2.33 Å, Al–P 4.7 per nm² at 2.48 Å, Co–P 9.5 per nm² at 2.63–2.69 Å, Mn–Al 9.5 per nm² at 2.73–2.76 Å", "magnetism": ["bulk Co₂MnAl is ferromagnetic, with 0.8 µB on Co and 2.9 µB on Mn and 4.1 µB for each formula unit, which came lowest from 10 collinear starts in VASP's r²SCAN before it was relaxed, by 54 meV for each magnetic atom; longer and non-collinear orders weren't tried, and the real crystal's may differ", "in our DFT code's spheres, which differ from VASP's, its magnetic atoms nearest the interface have 0.4 to 1.3 µB on Co and 2.6 µB on Mn, against 1.3 µB on Co and 3.3 µB on Mn at the bare face; inside the slab they have 0.8 to 0.9 µB on Co and 2.7 µB on Mn", "with spins started as in the bulk, the joined cell has 26.5 µB, and its parts 28.6"], "moments_of_the_structures_atoms_bohr_magnetons": [0.0, -0.0, -0.0, -0.0, 0.0, -0.0, -0.0, -0.0, 0.0, -0.0, -0.0, -0.0, 0.0, -0.0, -0.0, -0.0, -0.0, -0.01, -0.03, 0.01, 1.3, 1.3, 3.25, -0.09, 1.02, 1.03, 2.8, -0.1, 0.86, 0.85, 2.74, -0.09, 0.85, 0.95, 2.74, -0.09, 1.03, 0.79, 2.69, -0.08, 0.38, 1.29, 2.64, -0.07], "structure": {"cell_A": [[3.863, 0.0, 0.0], [0.0, 5.464, 0.0], [0.0, 0.0, 43.2]], "symbols": "Al P Al P Al P Al P Al P Al P Al P Al P Al P Al P Co Co Mn Al Co Co Mn Al Co Co Mn Al Co Co Mn Al Co Co Mn Al Co Co Mn Al", "substrate_atoms": 20, "positions_from_the_learned_potential_A": [[1.93, 2.33, 7.27], [3.86, 1.22, 6.66], [3.86, 0.0, 8.68], [1.93, 4.1, 8.78], [1.93, 2.72, 10.72], [0.0, 1.34, 10.68], [0.0, 0.0, 12.62], [1.93, 4.1, 12.62], [1.93, 2.73, 14.56], [0.0, 1.37, 14.56], [0.0, 0.0, 16.49], [1.93, 4.1, 16.49], [1.93, 2.73, 18.42], [0.0, 1.37, 18.42], [3.86, 5.46, 20.32], [1.93, 4.1, 20.37], [1.92, 2.71, 22.27], [3.86, 1.37, 22.24], [0.04, 0.05, 24.16], [2.06, 4.02, 24.22], [1.57, 3.83, 36.54], [1.57, 1.1, 36.54], [3.5, 2.47, 36.54], [3.5, 5.2, 36.54], [3.5, 1.1, 34.47], [3.5, 3.83, 34.47], [1.57, 5.2, 34.47], [1.57, 2.47, 34.47], [1.57, 3.83, 32.4], [1.57, 1.1, 32.4], [3.5, 2.47, 32.4], [3.5, 5.2, 32.4], [3.5, 1.1, 30.34], [3.5, 3.83, 30.34], [1.57, 5.2, 30.34], [1.57, 2.47, 30.34], [1.57, 3.83, 28.27], [1.57, 1.1, 28.27], [3.5, 2.47, 28.27], [3.5, 5.2, 28.27], [3.5, 1.1, 26.2], [3.5, 3.83, 26.2], [1.57, 5.2, 26.2], [1.57, 2.47, 26.2]], "relaxed_positions_A": [[1.93, 2.33, 7.27], [3.86, 1.22, 6.66], [3.86, 0.0, 8.68], [1.93, 4.1, 8.78], [1.93, 2.72, 10.72], [0.0, 1.34, 10.68], [0.0, 0.0, 12.62], [1.93, 4.1, 12.62], [1.93, 2.73, 14.56], [0.0, 1.37, 14.56], [0.0, 0.0, 16.49], [1.93, 4.1, 16.49], [1.93, 2.73, 18.42], [0.0, 1.37, 18.42], [3.87, 5.45, 20.35], [1.94, 4.09, 20.36], [1.95, 2.72, 22.29], [3.88, 1.37, 22.27], [0.02, 0.19, 24.31], [1.94, 4.02, 24.27], [1.99, 3.85, 36.44], [1.99, 1.12, 36.44], [3.92, 2.48, 36.44], [3.92, 5.22, 36.44], [3.92, 1.12, 34.37], [3.92, 3.85, 34.37], [1.99, 5.22, 34.37], [1.99, 2.48, 34.37], [1.99, 3.85, 32.31], [1.99, 1.12, 32.31], [3.92, 2.48, 32.31], [3.92, 5.22, 32.31], [3.92, 1.12, 30.28], [3.92, 3.85, 30.29], [1.99, 5.21, 30.27], [1.99, 2.49, 30.27], [1.98, 3.83, 28.2], [1.98, 1.11, 28.25], [3.92, 2.51, 28.24], [3.92, 5.17, 28.28], [3.91, 1.09, 26.4], [3.91, 3.84, 26.09], [1.98, 5.3, 26.23], [1.98, 2.4, 26.14]], "largest_force_eV_per_A": 0.062}, "run_times": ["structure search with the learned potential PET-MAD and D3 (44 atoms): 123 s on 16 vCPUs (AMD EPYC).", "r²SCAN+rVV10 potentials and edges of a bulk crystal in our DFT code (2 atoms): 12 s on 16 vCPUs (AMD EPYC).", "HSE06 band edges of a bulk crystal in our DFT code (2 atoms): 4 s on 16 vCPUs (AMD EPYC).", "r²SCAN+rVV10 relaxation of a slab in our DFT code, 4 runs (20 to 44 atoms): 16 to 705 s each on 16 vCPUs (AMD EPYC, Intel Xeon).", "r²SCAN+rVV10 single point of a slab in our DFT code, 3 runs (20 to 44 atoms): 12 to 111 s each on 16 vCPUs (AMD EPYC)."]}